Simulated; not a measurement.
{"formula": "AlB12H12", "space_group": "P-1", "property": "magnetic ground state among collinear orders", "method": {"name": "r²SCAN+rVV10", "program": "dft", "known_error": "On insulators without a U in our tests, it told rightly whether a magnet has a net moment or is an antiferromagnet in 124 of 135, missed measured ordered moments by 0.4 μB on average, and gave an order to 9 of 22 that really have none. Its competing phases and elements may have used any of our builds. Put on one zero, their energies agreed within 0.13 meV per atom in nine of ten, but about one magnetic run in fifty ended in another state."}, "notes": ["The moments are spins alone, and a site's is that within a sphere whose radius is about 0.4 of its atom's shortest bond."], "caution": "Some of these results are doubtful; see the notes after them.", "values": {"magnetic_order": "antiferromagnetic", "kind_of_order_is_decided_in_this_method": false, "net_moment_μB_per_formula_unit": 0.0, "site_moments_μB": {"Al": [0.15, -0.15]}, "list_of_orders": [{"order": "the ground state's order (spins opposed in all of the Al–Al pairs at 6.19 Å, none at 6.32 Å, all at 6.35 Å and all at 6.99 Å)", "energy_meV_per_magnetic_atom": -2.8}, {"order": "spins opposed in all of the Al–Al pairs at 6.19 Å, none at 6.32 Å, none at 6.35 Å and all at 6.99 Å", "energy_meV_per_magnetic_atom": -2.7}, {"order": "spins opposed in all of the Al–Al pairs at 6.19 Å, none at 6.32 Å, none at 6.35 Å and none at 6.99 Å", "energy_meV_per_magnetic_atom": -2.5}, {"order": "spins opposed in all of the Al–Al pairs at 6.19 Å, none at 6.32 Å, all at 6.35 Å and none at 6.99 Å", "energy_meV_per_magnetic_atom": -2.5}, {"order": "parallel spins", "energy_meV_per_magnetic_atom": 0}]}, "structure": {"cell": {"a": 6.556, "b": 6.985, "c": 10.776, "alpha": 88.06, "beta": 88.62, "gamma": 65.98}, "sites": [["Al", "2i", 0.2294, 0.0482, 0.2536], ["B", "2i", 0.0094, 0.6001, 0.1796], ["B", "2i", 0.0501, 0.0562, 0.6643], ["B", "2i", 0.0686, 0.8231, 0.196], ["B", "2i", 0.0673, 0.6655, 0.33], ["B", "2i", 0.1432, 0.1599, 0.9055], ["B", "2i", 0.1557, 0.4122, 0.6893], ["B", "2i", 0.1823, 0.9431, 0.8087], ["B", "2i", 0.191, 0.1975, 0.5913], ["B", "2i", 0.284, 0.3061, 0.835], ["B", "2i", 0.3415, 0.9551, 0.6758], ["B", "2i", 0.3979, 0.0276, 0.8258], ["B", "2i", 0.4036, 0.1787, 0.6932], ["H", "2i", 0.0355, 0.0344, 0.3966], ["H", "2i", 0.1233, 0.1461, 0.0149], ["H", "2i", 0.1555, 0.571, 0.6457], ["H", "2i", 0.1359, 0.4504, 0.1268], ["H", "2i", 0.1867, 0.7809, 0.8496], ["H", "2i", 0.2101, 0.21, 0.4815], ["H", "2i", 0.2342, 0.5634, 0.3841], ["H", "2i", 0.2436, 0.8229, 0.1522], ["H", "2i", 0.3735, 0.3892, 0.8947], ["H", "2i", 0.4248, 0.8158, 0.3521], ["H", "2i", 0.4355, 0.0828, 0.1173], ["H", "2i", 0.5341, 0.1992, 0.3737]], "relaxed_in": "r²SCAN+rVV10", "starting_structure": "a guess, made by putting other elements into another crystal's structure, and relaxing or resizing it with learned potentials"}, "ground_state": {"method": "r²SCAN+rVV10", "program": "dft", "energy_above_hull_meV_per_atom": 0}, "notes_on_the_results": {"notes": ["A second start reached a lower form with another magnetic state, so the kind of order isn't decided.", "By their coarse meshes of k-points, the list's energies can be several meV off.", "Started from a learned potential's guess instead, DFT relaxes the crystal into another form, with space group P-1 and 8.76 Å³ per atom, which is 27 meV per atom lower, and which the energy above the hull doesn't count. That form has no moments.", "Spins are opposed in all of the Al–Al pairs at 6.19 Å and in none at 6.32 Å. The spins form alternating (1 1 −1) layers, 4.9 Å apart. With its spins parallel, the net moment is 1.00 μB per formula unit, which counts the spin outside the spheres too.", "This is the lowest state found from 22 collinear starts. The list's distances and energies, per Al, are from rougher runs with fewer k-points, on the structure relaxed from parallel spins. With the full k-points, and relaxed only where that promised a gain, this state lies 2.6 meV per Al below parallel spins. Relaxing this order promised next to no gain, so its structure is the one to which the parallel start relaxed. The list leaves out further states, from −2.4 up.", "Where a spin is spread over several atoms, as here, the gap in r²SCAN+rVV10 was typically about half of HSE06's in our tests."]}}